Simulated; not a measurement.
{"property": "ideal tensile strength", "host": "InP", "host_structure": "zinc-blende", "load": "tension along [1 1 1]", "guest": "Si on 1 of 8 P sites", "cell": "In8P7Si", "series": ["The ideal strength of zinc-blende InP in tension along [1 1 1], with a guest on 1 of 8 P sites", "The ideal strength of zinc-blende InP in tension along [1 1 1], by its share of Si on P sites"], "definition": "The crystal is stretched along [1 1 1], which is z, with its atoms and the other five stresses relaxed. The x axis is along [1 -1 0]. The guests form an ordered, neutral superlattice, whether or not so much would dissolve. Its planes of guests can set the peak, so a random solution's strength may be quite different. The ideal strength is the first peak of the true stress against the engineering strain, along a path that keeps the cell's periodicity and the symmetry that the load leaves. It is an upper bound for a crystal with no defects, and real ones usually fail far below it.", "method": "r²SCAN, PBEsol and RPBE each relaxed the crystal and followed its own path, in VASP 6.6.1 (a patched build), in a cell of 16 atoms with 216 k-points and Gaussian smearing of 0.1 eV. All values are from plane waves to 600 eV and the PAW datasets In_d_GW, P_h and Si. Stresses were corrected for the basis's Pulay stress. An optimiser of ours relaxed whatever the load's symmetry leaves free, until what was left should change the stress by about 1% or 0.02 GPa, though a point, even the peak, can be some 6% high where the crystal is about to give way. The highest point was then nudged, within that symmetry, and relaxed again more tightly. A fall of under 2% or 0.1 GPa isn't counted as a peak. The peak is the highest calculated point, so its strain can be off by half a step, and its stress can be about 2% low. HSE06 is a single point at r²SCAN's peak, on 8 k-points. Its stress is the slope of its energy along that path, with r²SCAN's change to the finer mesh added, so it only estimates its own peak. The runs had no spin, and at the highest stress a start from parallel moments found no lower state. With no load, the cell was also relaxed from a shake, which found nothing over 0.015 eV lower. It was then relaxed with each unlike bond of the guest pulled open by 1 Å, which found nothing over 0.01 eV lower. The pure host's path, on its own usual k-mesh, was tested near its highest stress, and further back if it was unstable there. The test took the phonons by finite displacements (Phonopy), at the 16 wavevectors of a supercell of 32 atoms with 54 k-points, and long waves in every direction from the elastic constants under that stress. It misses instabilities at other wavevectors, and any that has healed by that strain. Wavevectors are in the conventional cell's reciprocal vectors. Gaps are those on the k-mesh. There is no spin–orbit coupling, zero-point motion or temperature.", "known_errors": "Values of this sort haven't been checked against measurements. In a sample of cases, a finer k-mesh with less smearing moved most peaks by under 1%, but several metals' by up to 7%. Where a curve pauses, the mesh can also decide whether that pause counts as the first peak, and so change the value severalfold. Single points in a second code, our DFT code, on the same structures gave most peak stresses within 2%, and all over 1 GPa within 6%. Where PBEsol's peak was estimated in the same way as HSE06's, as a test, it missed that functional's own by 1% at the median, but by over 10% in a few cases. With free carriers the first slope is less certain than the peak. On the finer mesh with less smearing it rose by 6% with B in Si, though it didn't move with Si in AlN.", "doubts": ["Some of these results are doubtful; see the notes after them."], "peak_stress_GPa": {"r2SCAN": 12.2, "PBEsol": 12.2, "RPBE": 8.98, "HSE06": 12.1}, "agreement": "The methods span 3.22 GPa, or 28% of their mean size.", "strain_at_the_peak_percent": {"r2SCAN": 17.5, "PBEsol": 17.5, "RPBE": 15.0}, "how_the_path_ends": {"r2SCAN, PBEsol and RPBE": "The stress passes through a smooth peak."}, "earlier_instability": "Whether a distortion that the path forbids sets in earlier wasn't tested. In r²SCAN, in the pure host, no tested phonon or long wave is clearly unstable at a strain of 15.0%, where the stress is 99% of its highest.", "pure_host_peak_stress_on_the_same_k_points_GPa": {"r2SCAN": 12.6, "PBEsol": 12.5, "RPBE": 9.3}, "change_from_the_pure_host_percent": {"r2SCAN": -3.3, "PBEsol": -2.8, "RPBE": -3.4}, "agreement_on_the_change": "The methods agree on the sign. They span 0.6 percentage points, or 19% of their mean size.", "unstrained_crystal": {"space_group": "F-43m (216)", "conventional_cell_to_which_the_indices_refer_as_a_mean_over_the_supercell": {"r2SCAN": {"a_ang": 5.925}, "PBEsol": {"a_ang": 5.896}, "RPBE": {"a_ang": 6.038}}, "volume_that_the_guest_adds_good_to_about_1_r2SCAN_ang3": 4.0, "structure_r2SCAN": {"cell_ang": [[-4.19, -2.419, 6.842], [4.19, -2.419, 6.842], [0.0, 4.838, 6.842]], "atoms_ang": ["In 0.000 0.000 0.003", "In 0.000 2.416 3.420", "P 0.000 2.425 5.983", "In 2.092 -1.208 3.420", "P 2.100 -1.212 5.983", "In 2.093 1.208 6.843", "P 2.100 1.212 9.412", "In -2.092 -1.208 3.420", "P -2.100 -1.212 5.983", "In -2.093 1.208 6.843", "P -2.100 1.212 9.412", "In 0.000 -2.416 6.843", "P 0.000 -2.425 9.412", "In 0.000 0.000 10.260", "P 0.000 0.000 12.829", "Si 0.000 0.000 2.566"]}}, "path_r2SCAN": {"columns": ["strain_percent", "stress_GPa", "energy_meV_per_atom", "volume_change_percent", "strain_along_x_percent", "strain_along_y_percent", "the_In–P_bond_that_stretches_most_ang", "gap_eV"], "rows": ["0.0 | 0.01 | 0.0 | 0.0 | 0.0 | 0.0 | 2.569 | 0.0", "1.0 | 0.82 | 0.7 | 0.4 | -0.3 | -0.3 | 2.58 | 0.0", "2.5 | 2.1 | 4.2 | 1.0 | -0.7 | -0.7 | 2.599 | 0.0", "5.0 | 4.42 | 17.1 | 2.3 | -1.3 | -1.3 | 2.638 | 0.0", "7.5 | 6.75 | 39.1 | 3.7 | -1.8 | -1.8 | 2.684 | 0.0", "10.0 | 8.93 | 69.8 | 5.3 | -2.2 | -2.2 | 2.74 | 0.0", "12.5 | 10.7 | 108.0 | 7.1 | -2.4 | -2.4 | 2.812 | 0.0", "15.0 | 11.9 | 151.6 | 9.1 | -2.6 | -2.6 | 2.903 | 0.0", "17.5 | 12.2 | 198.2 | 11.5 | -2.6 | -2.6 | 3.045 | 0.0", "18.8 | 12.0 | 221.5 | 12.7 | -2.6 | -2.6 | 3.116 | 0.0", "20.0 | 10.4 | 243.2 | 14.4 | -2.4 | -2.4 | 3.412 | 0.0"]}, "path_PBEsol_strain_percent_and_stress_GPa": "0.0 0.0; 1.0 0.77; 2.5 1.99; 5.0 4.16; 7.5 6.4; 10.0 8.5; 12.5 10.3; 15.0 11.6; 17.5 12.2; 18.8 12.2; 19.4 12.1; 20.0 11.7", "path_RPBE_strain_percent_and_stress_GPa": "0.0 0.01; 1.0 0.74; 2.5 1.85; 5.0 3.77; 7.5 5.61; 10.0 7.22; 12.5 8.43; 15.0 8.98; 16.2 8.95; 17.5 8.67", "at_the_highest_stress_r2SCAN": {"space_group": "R3m (160)", "stresses_xx_yy_zz_yz_xz_xy_GPa_tension_positive": [0.01, 0.01, 12.2, 0.0, 0.0, 0.0], "bonds_in_the_cell_with_their_lengths_unstrained_and_here_ang": ["3 In–P: 2.57 to 3.05", "1 In–P: 2.57 to 2.98", "3 In–P: 2.56 to 2.86", "1 In–Si: 2.56 to 2.80", "3 In–Si: 2.56 to 2.65", "9 In–P: 2.56 to 2.60", "3 In–P: 2.57 to 2.58", "9 In–P: 2.57 to 2.57"], "structure": {"cell_ang": [[-4.081, -2.356, 8.039], [4.081, -2.356, 8.039], [0.0, 4.712, 8.039]], "atoms_ang": ["In 0.000 0.000 0.150", "In 0.000 2.366 4.135", "P 0.000 2.399 6.998", "In 2.049 -1.183 4.135", "P 2.077 -1.199 6.998", "In 2.038 1.177 7.987", "P 2.059 1.189 11.032", "In -2.049 -1.183 4.135", "P -2.077 -1.199 6.998", "In -2.038 1.177 7.987", "P -2.059 1.189 11.032", "In 0.000 -2.353 7.987", "P 0.000 -2.378 11.032", "In 0.000 0.000 12.031", "P 0.000 0.000 15.007", "Si 0.000 0.000 2.950"]}}, "gaps_there_on_HSE06's_mesh_eV": {"HSE06": 0.0, "r2SCAN": 0.0}, "notes_on_the_results": {"doubts": ["HSE06's estimate is rough, since on its coarser k-mesh the same estimate of r²SCAN's own stress is 6% off."]}, "run_times": ["r²SCAN relaxation of the crystal, in VASP, 2 runs (2 atoms): 41 to 186 s each on 16 vCPUs (AMD EPYC, Intel Xeon).", "r²SCAN relaxations of the crystal with its guest, in VASP (16 atoms): 1,007 s on 32 vCPUs (AMD EPYC).", "r²SCAN relaxation of the crystal, in VASP (16 atoms): 4,006 s on 32 vCPUs (Intel Xeon).", "r²SCAN relaxations along the path, in VASP, 4 runs (16 atoms): 1,504 to 1,784 s each on 32 vCPUs (AMD EPYC).", "r²SCAN relaxations along the path, in VASP, 3 runs (2 atoms): 285 to 1,299 s each on 16 vCPUs (AMD EPYC).", "r²SCAN phonons and stiffness of the unstrained crystal, in VASP (32 atoms): 2,566 s on 32 vCPUs (AMD EPYC).", "r²SCAN phonons and stiffness of the strained crystal, in VASP (32 atoms): 4,723 s on 32 vCPUs (AMD EPYC).", "r²SCAN single point at the peak, and a trial of moments, in VASP (16 atoms): 1,158 s on 32 vCPUs (AMD EPYC).", "HSE06 single point at the peak, in VASP (16 atoms): 1,996 s on 32 vCPUs (Intel Xeon).", "r²SCAN single point at the peak, in VASP (16 atoms): 67 s on 32 vCPUs (AMD EPYC).", "PBEsol relaxation of the crystal, in VASP (16 atoms): 172 s on 32 vCPUs (AMD EPYC).", "PBEsol relaxations along the path, in VASP, 3 runs (16 atoms): 495 to 1,378 s each on 32 vCPUs (AMD EPYC, Intel Xeon).", "PBEsol relaxation of the crystal, in VASP (2 atoms): 33 s on 16 vCPUs (AMD EPYC).", "PBEsol relaxations along the path, in VASP (2 atoms): 421 s on 16 vCPUs (AMD EPYC).", "RPBE relaxation of the crystal, in VASP (16 atoms): 242 s on 32 vCPUs (AMD EPYC).", "RPBE relaxations along the path, in VASP, 3 runs (16 atoms): 558 to 1,300 s each on 32 vCPUs (AMD EPYC).", "RPBE relaxation of the crystal, in VASP (2 atoms): 25 s on 16 vCPUs (Intel Xeon).", "RPBE relaxations along the path, in VASP (2 atoms): 306 s on 16 vCPUs (AMD EPYC)."]}